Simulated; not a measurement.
{"material": "P6₃/mmc Pr(0001) on I4/mmm Ca₄Bi₂O(001)", "family": "metals on semiconductors and insulators", "design": {"substrate": "Ca4Bi2O", "film": "Pr", "fit": 1}, "method": "One abrupt interface between two stoichiometric slabs in vacuum, at 0 K, with the film strained to the substrate. Indices are on the axes of each space group's standard setting. Each crystal was relaxed beforehand in r²SCAN+rVV10 in VASP. The learned potential PET-MAD ranked its faces and endings, and with D3 chose the arrangement, and but for magnetic metals and some other magnets set the film's thinning and inner displacements and each slab's far face, which DFT holds as they are. r²SCAN+rVV10 in our DFT code (PAW, 480 eV, dipole correction) relaxed up to 6 Å on each side of the interface, and the same atoms of each slab alone, for up to three pairs of endings. The values are those of the pair with the highest work of separation less the cost of its two cuts, which is the potential's less what the bare slabs gain in DFT. Band edges are those of the unstrained bulk crystals in HSE06, plus any spin–orbit shift from r²SCAN in VASP, lined up by the atoms' potentials in each slab's middle, and followed to the interface along any field there.", "check_against_measurements": {"summary": "The barriers were compared with published measurements on 249 pairs, whatever face was measured and with a pair's two barriers related by its measured gap, and were 0.45 eV off for electrons and 0.53 for holes (root mean square), with the largest misses on wide gaps. Their differences between two substrates under one metal beat predicting none, though for electrons only narrowly without the gaps of over 5 eV, but those between two metals on one substrate didn't: they were 0.44 eV off against 0.38, though 70% of those measured at 0.2 eV or more had the right sign. The works were compared with those of 62 pairs, mostly from liquid drops on ceramics or glass and then raised by 28% (the median by which the solid metals' calculated surface energies exceed their liquids' measured surface tensions), and were 0.76 J/m² too high on average, most of all on nitrides, SiC and diamond, and their differences were worse than predicting none (1.04 against 0.54 J/m²). The dipole is unchecked. Where two metals' barriers were calculated to differ by 0.65 eV or more, the measured difference was typically a third of that, so a ranking of metals is the calculation's, and may not hold in real contacts. The 25 electron barriers that were calculated at 0.6 eV or less, with 1.5 eV or more for holes, were 0.5 eV too low on average. About a fifth of the library was added after this comparison: most of its magnets, ordered alloys and semimetals, every crystal of over 24 atoms, and those with Pr, Nd or a noble gas. Eleven electron barriers with those metals, seven of them Cr's, were then 0.77 eV off, or 0.43 without Cr on BN, which was 2.2 eV too low. Three more were stopped unfinished.", "properties": {"electron barrier": {"bar": "missed, with an error in a change of substrate of 0.63 eV, against a bar of 0.40 and 1.31 for predicting no change", "least_change_taken_as_resolved": "0.65 eV"}, "hole barrier": {"bar": "missed, with an error in a change of substrate of 0.80 eV, against a bar of 0.40 and 1.71 for predicting no change", "least_change_taken_as_resolved": "0.8 eV"}}, "failed": {"a barrier's change between two metals on one substrate": "an error of 0.44 eV, against a bar of 0.40 and 0.38 for predicting no change", "work of separation": "an error in a change of 1.04 J/m², against a bar of 0.45 and 0.54 for predicting no change"}}, "known_limit": "Against measurements of liquid metals on crystals with a gap, this method's works of separation did worse than predicting no change. They are those of ideal, clean faces, and can be many times the measured ones, above all on diamond, SiC and nitrides. Our DFT code often warns that a k-mesh, which is shifted off Γ, lacks the crystal's symmetry. For 107 bulk crystals with that warning, the HSE06 gaps were within 0.1 eV of VASP's. Its effect on the slabs is untested.", "warnings": ["The 4f electrons of Pr are held in the core, as for a trivalent atom, by pslibrary's PAW files with an added f projector that was set by agreement with VASP.", "Nothing tests how far the two crystals would react in time, or whether this interface could be grown. Other faces, endings or oxygen contents can give very different values."], "caution": "Some of these results are doubtful; see the notes after them.", "substrate": {"formula": "Ca4Bi2O", "space_group": "I4/mmm", "lattice_lengths_A": [4.722, 4.722, 16.466], "face": "(001)", "cells_in_the_ending": 1, "outer_planes_before_relaxing": "Ca, Bi at 0.4 Å, Ca₂O at 2.7 Å", "on_the_relaxed_bare_face": "each element's outermost atom lies at a depth of 0.0 Å for Ca, 0.2 Å for Bi and 2.5 Å for O", "hse06_gap_eV": 0.92, "r2scan_rvv10_gap_without_spin_orbit_coupling_eV": 1.15, "spin_orbit_coupling_included": true, "bare_ionisation_energy_eV": 3.52, "bare_electron_affinity_eV": 2.6}, "film": {"formula": "Pr", "space_group": "P6_3/mmc", "lattice_lengths_A": [3.727, 3.727, 11.948], "face": "(0001)", "cells_in_the_ending": 1, "outer_planes_before_relaxing": "Pr, Pr at 3.0 Å", "note": "The lattice lengths are the unstrained crystal's, and the bare levels the strained film's.", "bare_work_function_eV": 3.32}, "fit": "9 cells of Pr(0001) on 5 of Ca₄Bi₂O(001), with [1-100] along [1-10], in 111.5 Å² and 141 atoms; the film is strained by +3.4% and −0.5% in the plane and −1.8% along its normal", "values": {"electron_barrier_eV": -0.09, "hole_barrier_eV": 1.02, "work_of_separation_J_per_m2": 1.03, "shortest_distance_across_A": 3.53, "interface_dipole_eV": 0.81}, "standard_errors": {"electron_barrier_eV": 0.2, "hole_barrier_eV": 0.2, "interface_dipole_eV": 0.2}, "definitions": {"electron_barrier_eV": "The substrate's conduction edge less the Fermi level.", "hole_barrier_eV": "The Fermi level less the substrate's valence edge.", "work_of_separation_J_per_m2": "The energy to part the interface into two relaxed slabs, with the film still strained.", "shortest_distance_across_A": "The shortest distance between an atom of the substrate and one of the film.", "interface_dipole_eV": "How far joining raises the film's levels against the substrate's, from where a common vacuum level puts them.", "standard_errors": "Rough allowances for tied endings, a field in a slab, charge in r²SCAN's bands or a semimetal's gap on the k-mesh. They aren't statistical, and leave out the method's own error."}, "search": ["the learned potential PET-MAD, with D3's dispersion, relaxed 32 placings, and has a work of separation of 1.09 J/m² for this one", "Ca₄Bi₂O ends, before relaxing and in one cell of its face, in Ca, Bi at 0.4 Å, Ca₂O at 2.7 Å", "Pr ends, before relaxing and in one cell of its face, in Pr, Pr at 3.0 Å", "the potential has no spin, and was given La in place of Pr"], "other_endings": [], "bonding": "shortest distance across 3.53 Å (Pr–Ca, the film's atom first); contacts within 1.17 times their covalent radii and 0.7 Å of both atoms' shortest: Pr–Ca 13.5 per nm² at 3.53–4.05 Å, Pr–Bi 10.8 per nm² at 3.56–4.09 Å", "structure": {"cell_A": [[4.722, 4.722, 0.0], [-14.165, 9.444, 0.0], [0.0, 0.0, 46.08]], "symbols": "Ca Bi Ca Ca O Bi Ca Ca Bi Ca Ca O Bi Ca Ca Bi Ca Ca O Bi Ca Ca Bi Ca Ca O Bi Ca Ca Bi Ca Ca O Bi Ca Ca Bi Ca Ca O Bi Ca Ca Bi Ca Ca O Bi Ca Ca Bi Ca Ca O Bi Ca Ca Bi Ca Ca O Bi Ca Ca Bi Ca Ca O Bi Ca Ca Bi Ca Ca O Bi Ca Ca Bi Ca Ca O Bi Ca Ca Bi Ca Ca O Bi Ca Ca Bi Ca Ca O Bi Ca Ca Bi Ca Ca O Bi Ca Pr Pr Pr Pr Pr Pr Pr Pr Pr Pr Pr Pr Pr Pr Pr Pr Pr Pr Pr Pr Pr Pr Pr Pr Pr Pr Pr Pr Pr Pr Pr Pr Pr Pr Pr Pr", "substrate_atoms": 105, "positions_from_the_learned_potential_A": [[-9.45, 9.44, 6.51], [-7.09, 11.8, 6.65], [-7.09, 9.44, 9.03], [-9.44, 11.8, 9.03], [-9.44, 9.44, 8.97], [-7.08, 11.8, 11.35], [-9.44, 9.44, 11.72], [-7.08, 11.8, 14.58], [-9.44, 9.44, 14.95], [-9.44, 11.8, 17.27], [-7.08, 9.44, 17.27], [-7.08, 11.8, 17.27], [-9.44, 9.44, 19.58], [-7.08, 11.8, 19.96], [-9.44, 9.44, 22.81], [-7.08, 11.8, 23.19], [-7.07, 9.45, 25.45], [-9.44, 11.81, 25.44], [-9.44, 9.45, 25.55], [-7.04, 11.83, 27.92], [-9.4, 9.49, 27.98], [-4.72, 4.72, 6.51], [-2.37, 7.08, 6.65], [-2.36, 4.72, 9.03], [-4.72, 7.08, 9.03], [-4.72, 4.72, 8.97], [-2.36, 7.08, 11.35], [-4.72, 4.72, 11.72], [-2.36, 7.08, 14.58], [-4.72, 4.72, 14.95], [-4.72, 7.08, 17.27], [-2.36, 4.72, 17.27], [-2.36, 7.08, 17.27], [-4.72, 4.72, 19.58], [-2.36, 7.08, 19.96], [-4.72, 4.72, 22.81], [-2.36, 7.08, 23.19], [-2.36, 4.74, 25.48], [-4.73, 7.07, 25.46], [-4.72, 4.72, 25.55], [-2.36, 7.09, 27.88], [-4.73, 4.71, 28.01], [-4.72, 9.44, 6.51], [-7.09, 7.08, 6.65], [-2.36, 9.44, 9.03], [-9.44, 7.08, 9.03], [-4.72, 9.44, 8.97], [-7.08, 7.08, 11.35], [-4.72, 9.44, 11.72], [-7.08, 7.08, 14.58], [-4.72, 9.44, 14.95], [-9.44, 7.08, 17.27], [-2.36, 9.44, 17.27], [-7.08, 7.08, 17.27], [-4.72, 9.44, 19.58], [-7.08, 7.08, 19.96], [-4.72, 9.44, 22.81], [-7.08, 7.08, 23.19], [-2.36, 9.43, 25.46], [-9.43, 7.08, 25.48], [-4.73, 9.44, 25.56], [-7.08, 7.05, 27.87], [-4.75, 9.43, 27.99], [4.72, 4.72, 6.51], [2.36, 2.36, 6.65], [-11.81, 9.44, 9.03], [-0.0, 2.36, 9.03], [-9.44, 14.16, 8.97], [2.36, 2.36, 11.35], [0.0, 0.0, 11.72], [2.36, 2.36, 14.58], [0.0, 0.0, 14.95], [-0.0, 2.36, 17.27], [-11.8, 9.44, 17.27], [2.36, 2.36, 17.27], [0.0, 0.0, 19.58], [2.36, 2.36, 19.96], [0.0, 0.0, 22.81], [2.36, 2.36, 23.19], [-11.8, 9.44, 25.48], [-0.01, 2.36, 25.48], [-9.46, 14.15, 25.56], [2.32, 2.34, 27.92], [-9.48, 14.12, 27.97], [-0.0, 4.72, 6.51], [-2.37, 2.36, 6.65], [2.36, 4.72, 9.03], [-0.0, 7.08, 9.03], [-0.0, 4.72, 8.97], [-2.36, 2.36, 11.35], [-0.0, 4.72, 11.72], [-2.36, 2.36, 14.58], [-0.0, 4.72, 14.95], [0.0, 7.08, 17.27], [2.36, 4.72, 17.27], [-2.36, 2.36, 17.27], [-0.0, 4.72, 19.58], [-2.36, 2.36, 19.96], [-0.0, 4.72, 22.81], [-2.36, 2.36, 23.19], [2.36, 4.72, 25.45], [0.01, 7.09, 25.46], [0.01, 4.73, 25.56], [-2.35, 2.41, 27.91], [0.03, 4.75, 27.99], [-13.65, 9.75, 39.57], [-10.49, 12.88, 36.82], [-1.44, 1.48, 33.86], [3.29, 3.71, 31.24], [-2.11, 2.93, 39.57], [1.05, 6.06, 36.82], [-4.1, 4.14, 33.66], [0.78, 6.51, 31.11], [1.57, 3.97, 39.57], [0.01, 2.38, 36.82], [-0.08, 4.91, 33.63], [-0.07, 2.36, 30.84], [-4.73, 5.55, 39.57], [-1.57, 8.68, 36.82], [-6.81, 6.63, 33.8], [-2.21, 9.01, 31.0], [-1.06, 6.6, 39.57], [-2.62, 5.01, 36.82], [-2.77, 7.45, 33.76], [-2.5, 5.23, 30.88], [-7.35, 8.17, 39.57], [-8.91, 6.58, 36.82], [-9.26, 9.29, 33.72], [-9.07, 7.08, 30.84], [-3.68, 9.22, 39.57], [-5.24, 7.63, 36.82], [-5.38, 10.17, 33.7], [-5.37, 7.44, 31.06], [-9.98, 10.8, 39.57], [-11.54, 9.2, 36.82], [-11.88, 11.67, 33.77], [-11.77, 9.52, 30.79], [-6.3, 11.84, 39.57], [-7.86, 10.25, 36.82], [-8.09, 12.88, 33.82], [-7.98, 10.51, 31.2]], "relaxed_positions_A": [[-9.45, 9.44, 6.51], [-7.09, 11.8, 6.65], [-7.09, 9.44, 9.03], [-9.44, 11.8, 9.03], [-9.44, 9.44, 8.97], [-7.08, 11.8, 11.35], [-9.44, 9.44, 11.72], [-7.08, 11.8, 14.58], [-9.44, 9.44, 14.95], [-9.44, 11.8, 17.27], [-7.08, 9.44, 17.27], [-7.08, 11.8, 17.27], [-9.44, 9.44, 19.58], [-7.08, 11.8, 19.96], [-9.44, 9.44, 22.81], [-7.08, 11.8, 23.19], [-7.07, 9.46, 25.47], [-9.44, 11.81, 25.47], [-9.43, 9.46, 25.48], [-7.05, 11.85, 27.91], [-9.4, 9.49, 27.98], [-4.72, 4.72, 6.51], [-2.37, 7.08, 6.65], [-2.36, 4.72, 9.03], [-4.72, 7.08, 9.03], [-4.72, 4.72, 8.97], [-2.36, 7.08, 11.35], [-4.72, 4.72, 11.72], [-2.36, 7.08, 14.58], [-4.72, 4.72, 14.95], [-4.72, 7.08, 17.27], [-2.36, 4.72, 17.27], [-2.36, 7.08, 17.27], [-4.72, 4.72, 19.58], [-2.36, 7.08, 19.96], [-4.72, 4.72, 22.81], [-2.36, 7.08, 23.19], [-2.35, 4.75, 25.49], [-4.74, 7.08, 25.49], [-4.72, 4.72, 25.49], [-2.4, 7.1, 27.88], [-4.68, 4.7, 28.03], [-4.72, 9.44, 6.51], [-7.09, 7.08, 6.65], [-2.36, 9.44, 9.03], [-9.44, 7.08, 9.03], [-4.72, 9.44, 8.97], [-7.08, 7.08, 11.35], [-4.72, 9.44, 11.72], [-7.08, 7.08, 14.58], [-4.72, 9.44, 14.95], [-9.44, 7.08, 17.27], [-2.36, 9.44, 17.27], [-7.08, 7.08, 17.27], [-4.72, 9.44, 19.58], [-7.08, 7.08, 19.96], [-4.72, 9.44, 22.81], [-7.08, 7.08, 23.19], [-2.36, 9.42, 25.5], [-9.42, 7.09, 25.48], [-4.73, 9.45, 25.49], [-7.07, 7.05, 27.9], [-4.76, 9.48, 28.03], [4.72, 4.72, 6.51], [2.36, 2.36, 6.65], [-11.81, 9.44, 9.03], [-0.0, 2.36, 9.03], [-9.44, 14.16, 8.97], [2.36, 2.36, 11.35], [0.0, 0.0, 11.72], [2.36, 2.36, 14.58], [0.0, 0.0, 14.95], [0.0, 2.36, 17.27], [-11.8, 9.44, 17.27], [2.36, 2.36, 17.27], [0.0, 0.0, 19.58], [2.36, 2.36, 19.96], [0.0, 0.0, 22.81], [2.36, 2.36, 23.19], [-11.79, 9.45, 25.49], [-0.0, 2.38, 25.5], [-9.44, 14.17, 25.49], [2.35, 2.35, 27.92], [-9.45, 14.16, 27.96], [-0.0, 4.72, 6.51], [-2.37, 2.36, 6.65], [2.36, 4.72, 9.03], [-0.0, 7.08, 9.03], [-0.0, 4.72, 8.97], [-2.36, 2.36, 11.35], [0.0, 4.72, 11.72], [-2.36, 2.36, 14.58], [0.0, 4.72, 14.95], [0.0, 7.08, 17.27], [2.36, 4.72, 17.27], [-2.36, 2.36, 17.27], [0.0, 4.72, 19.58], [-2.36, 2.36, 19.96], [0.0, 4.72, 22.81], [-2.36, 2.36, 23.19], [2.37, 4.72, 25.47], [0.02, 7.1, 25.47], [0.01, 4.74, 25.48], [-2.32, 2.41, 27.91], [0.05, 4.78, 28.0], [-13.75, 10.03, 39.69], [-10.59, 13.16, 36.94], [-1.6, 1.17, 33.91], [3.55, 3.63, 31.12], [-2.21, 3.21, 39.69], [0.95, 6.34, 36.94], [-4.3, 3.84, 33.8], [0.89, 6.31, 31.18], [1.46, 4.26, 39.69], [-0.1, 2.67, 36.94], [-0.55, 4.7, 34.04], [-0.13, 2.51, 30.85], [-4.83, 5.83, 39.69], [-1.67, 8.96, 36.94], [-6.93, 6.4, 33.9], [-2.05, 8.96, 30.91], [-1.16, 6.88, 39.69], [-2.72, 5.29, 36.94], [-3.11, 7.33, 33.9], [-2.36, 5.23, 30.91], [-7.46, 8.46, 39.69], [-9.02, 6.87, 36.94], [-9.54, 8.99, 34.02], [-9.0, 7.12, 30.91], [-3.78, 9.51, 39.69], [-5.35, 7.91, 36.94], [-5.71, 9.95, 33.81], [-5.25, 7.45, 30.95], [-10.08, 11.08, 39.69], [-11.64, 9.49, 36.94], [-12.14, 11.59, 33.83], [-11.69, 9.42, 30.86], [-6.41, 12.13, 39.69], [-7.97, 10.54, 36.94], [-8.36, 12.64, 33.9], [-7.91, 10.4, 31.12]], "largest_force_eV_per_A": 0.203}, "notes_on_the_results": {"warnings": ["The Fermi level has reached r²SCAN's own conduction band, whose carriers hold it back, so the barriers are less sure. The edges are read just behind the relaxed atoms.", "A negative barrier's size isn't reliable, since the edges were corrected after the charge had settled, and the k-mesh misses the band's extremum. It means that there is little or no barrier, and that the other is about the gap.", "Relaxation hadn't settled in the joined cell (0.20 eV/Å)."]}, "run_times": ["structure search with the learned potential PET-MAD and D3 (141 atoms): 252 s on 16 vCPUs (AMD EPYC).", "r²SCAN+rVV10 potentials and edges of a bulk crystal in our DFT code (7 atoms): 9 s on 16 vCPUs (Intel Xeon).", "HSE06 band edges of a bulk crystal in our DFT code (7 atoms): 7 s on 16 vCPUs (AMD EPYC).", "r²SCAN+rVV10 relaxation of a slab in our DFT code, 4 runs (36 to 141 atoms): 361 to 9,510 s each on 16 vCPUs (AMD EPYC, Intel Xeon).", "r²SCAN+rVV10 single point of a slab in our DFT code (141 atoms): 1,789 s on 60 vCPUs (Intel Xeon).", "r²SCAN+rVV10 relaxation of a slab in our DFT code (105 atoms): 276 s on 16 vCPUs (AMD EPYC).", "r²SCAN+rVV10 single point of a slab in our DFT code (105 atoms): 240 s on 16 vCPUs (AMD EPYC).", "r²SCAN+rVV10 single point of a slab in our DFT code (36 atoms): 144 s on 16 vCPUs (AMD EPYC)."]}